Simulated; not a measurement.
{"material": "Pm-3m TiRu(111) on R-3m Bi₂Te₂Se(0001)", "family": "metals on semiconductors and insulators", "design": {"substrate": "Bi2Te2Se", "film": "TiRu", "fit": 1}, "method": "One abrupt interface between two stoichiometric slabs in vacuum, at 0 K, with the film strained to the substrate. Indices are on the axes of each space group's standard setting. Each crystal was relaxed beforehand in r²SCAN+rVV10 in VASP. The learned potential PET-MAD ranked its faces and endings, and with D3 chose the arrangement, and but for magnetic metals and some other magnets set the film's thinning and inner displacements and each slab's far face, which DFT holds as they are. r²SCAN+rVV10 in our DFT code (PAW, 480 eV, dipole correction) relaxed up to 6 Å on each side of the interface, and the same atoms of each slab alone, for up to three pairs of endings. The values are those of the pair with the highest work of separation less the cost of its two cuts, which is the potential's less what the bare slabs gain in DFT. Band edges are those of the unstrained bulk crystals in HSE06, plus any spin–orbit shift, lined up by the atoms' potentials in each slab's middle, and followed to the interface along any field there. The spin–orbit shifts of Bi₂Te₂Se are HSE06's own, on that build. They're how far the whole zone's edges move, against the mean potential, when the coupling is turned on.", "check_against_measurements": {"summary": "The barriers were compared with published measurements on 249 pairs, whatever face was measured and with a pair's two barriers related by its measured gap, and were 0.45 eV off for electrons and 0.53 for holes (root mean square), with the largest misses on wide gaps. Their differences between two substrates under one metal beat predicting none, though for electrons only narrowly without the gaps of over 5 eV, but those between two metals on one substrate didn't: they were 0.44 eV off against 0.38, though 70% of those measured at 0.2 eV or more had the right sign. The works were compared with those of 62 pairs, mostly from liquid drops on ceramics or glass and then raised by 28% (the median by which the solid metals' calculated surface energies exceed their liquids' measured surface tensions), and were 0.76 J/m² too high on average, most of all on nitrides, SiC and diamond, and their differences were worse than predicting none (1.04 against 0.54 J/m²). The dipole is unchecked. Where two metals' barriers were calculated to differ by 0.65 eV or more, the measured difference was typically a third of that, so a ranking of metals is the calculation's, and may not hold in real contacts. The 25 electron barriers that were calculated at 0.6 eV or less, with 1.5 eV or more for holes, were 0.5 eV too low on average. About a fifth of the library was added after this comparison: most of its magnets, ordered alloys and semimetals, every crystal of over 24 atoms, and those with Pr, Nd or a noble gas. Eleven electron barriers with those metals, seven of them Cr's, were then 0.77 eV off, or 0.43 without Cr on BN, which was 2.2 eV too low. Three more were stopped unfinished.", "properties": {"electron barrier": {"bar": "missed, with an error in a change of substrate of 0.63 eV, against a bar of 0.40 and 1.31 for predicting no change", "least_change_taken_as_resolved": "0.65 eV"}, "hole barrier": {"bar": "missed, with an error in a change of substrate of 0.80 eV, against a bar of 0.40 and 1.71 for predicting no change", "least_change_taken_as_resolved": "0.8 eV"}}, "failed": {"a barrier's change between two metals on one substrate": "an error of 0.44 eV, against a bar of 0.40 and 0.38 for predicting no change", "work of separation": "an error in a change of 1.04 J/m², against a bar of 0.45 and 0.54 for predicting no change"}}, "known_limit": "Against measurements of liquid metals on crystals with a gap, this method's works of separation did worse than predicting no change. They are those of ideal, clean faces, and can be many times the measured ones, above all on diamond, SiC and nitrides. Our DFT code often warns that a k-mesh, which is shifted off Γ, lacks the crystal's symmetry. For 107 bulk crystals with that warning, the HSE06 gaps were within 0.1 eV of VASP's. Its effect on the slabs is untested.", "warnings": ["Nothing tests how far the two crystals would react in time, or whether this interface could be grown. Other faces, endings or oxygen contents can give very different values."], "caution": "Some of these results are doubtful; see the notes after them.", "substrate": {"formula": "Bi2Te2Se", "space_group": "R-3m", "lattice_lengths_A": [4.306, 4.306, 30.945], "face": "(0001)", "cells_in_the_ending": 1, "outer_planes_before_relaxing": "Te, Bi at 1.8 Å", "on_the_relaxed_bare_face": "each element's outermost atom lies at a depth of 0.0 Å for Te, 1.8 Å for Bi and 3.6 Å for Se", "hse06_gap_eV": 0.24, "r2scan_rvv10_gap_without_spin_orbit_coupling_eV": 0.54, "spin_orbit_coupling_included": true, "bare_ionisation_energy_eV": 5.41, "bare_electron_affinity_eV": 5.17}, "film": {"formula": "TiRu", "space_group": "Pm-3m", "lattice_lengths_A": [3.064, 3.064, 3.064], "face": "(111)", "cells_in_the_ending": 1, "outer_planes_before_relaxing": "Ru, Ti at 0.9 Å, Ru at 1.8 Å, Ti at 2.7 Å", "on_the_relaxed_bare_face": "each element's outermost atom lies at a depth of 0.0 Å for Ru and 0.7 Å for Ti", "note": "The lattice lengths are the unstrained crystal's, and the bare levels the strained film's.", "bare_work_function_eV": 4.23}, "fit": "1 cell of TiRu(111) on 1 of Bi₂Te₂Se(0001), with [01-1] along [1-210], in 16.1 Å² and 29 atoms; the film is strained by −0.6% and −0.6% in the plane and +0.7% along its normal", "values": {"electron_barrier_eV": null, "hole_barrier_eV": null, "work_of_separation_J_per_m2": 2.48, "shortest_distance_across_A": 2.74, "interface_dipole_eV": null}, "standard_errors": {"electron_barrier_eV": null, "hole_barrier_eV": null, "interface_dipole_eV": null}, "definitions": {"electron_barrier_eV": "The substrate's conduction edge less the Fermi level.", "hole_barrier_eV": "The Fermi level less the substrate's valence edge.", "work_of_separation_J_per_m2": "The energy to part the interface into two relaxed slabs, with the film still strained.", "shortest_distance_across_A": "The shortest distance between an atom of the substrate and one of the film.", "interface_dipole_eV": "How far joining raises the film's levels against the substrate's, from where a common vacuum level puts them.", "standard_errors": "Rough allowances for tied endings, a field in a slab, charge in r²SCAN's bands or a semimetal's gap on the k-mesh. They aren't statistical, and leave out the method's own error."}, "search": ["the learned potential PET-MAD, with D3's dispersion, relaxed 32 placings of 2 pairs of endings, and has a work of separation of 2.59 J/m² for this one", "Bi₂Te₂Se ends, before relaxing and in one cell of its face, in Te, Bi at 1.8 Å", "TiRu ends, before relaxing and in one cell of its face, in Ru, Ti at 0.9 Å, Ru at 1.8 Å, Ti at 2.7 Å"], "other_endings": null, "bonding": "shortest distance across 2.74 Å (Ru–Te, the film's atom first); contacts within 1.17 times their covalent radii and 0.7 Å of both atoms' shortest: Ru–Te 24.9 per nm² at 2.74–2.88 Å, Ti–Te 18.7 per nm² at 3.14 Å, Ru–Bi 6.2 per nm² at 3.26 Å", "structure": {"cell_A": [[4.306, 0.0, 0.0], [-2.153, 3.729, 0.0], [0.0, 0.0, 53.76]], "symbols": "Te Bi Se Bi Te Te Bi Se Bi Te Te Bi Se Bi Te Ti Ru Ti Ru Ti Ru Ti Ru Ti Ru Ti Ru Ti Ru", "substrate_atoms": 15, "positions_from_the_learned_potential_A": [[0.01, 0.0, 6.61], [2.16, 1.25, 8.36], [0.0, 2.49, 10.22], [4.31, 0.0, 12.05], [2.15, 1.24, 13.81], [0.0, 2.49, 16.91], [4.31, 0.0, 18.67], [2.15, 1.24, 20.52], [-0.0, 2.49, 22.37], [2.15, 3.73, 24.13], [2.15, 1.24, 27.23], [-0.0, 2.49, 28.99], [4.3, 0.0, 30.89], [2.15, 1.25, 32.63], [-0.01, 2.5, 34.68], [-0.01, 0.02, 47.15], [2.15, 1.26, 46.29], [-0.01, 2.5, 45.59], [-0.01, 0.02, 44.62], [2.15, 1.26, 43.77], [-0.01, 2.5, 42.85], [-0.01, 0.02, 41.97], [2.15, 1.26, 41.08], [-0.01, 2.5, 40.19], [-0.01, 0.02, 39.3], [2.14, 1.26, 38.43], [-0.01, 2.5, 37.57], [-0.01, 0.02, 36.57], [2.15, 1.26, 35.87]], "relaxed_positions_A": [[0.01, 0.0, 6.61], [2.16, 1.25, 8.36], [0.0, 2.49, 10.22], [4.31, 0.0, 12.05], [2.15, 1.24, 13.81], [0.0, 2.49, 16.91], [4.31, 0.0, 18.67], [2.15, 1.24, 20.52], [0.0, 2.49, 22.37], [2.15, 3.73, 24.13], [2.15, 1.24, 27.23], [0.0, 2.49, 28.99], [4.32, -0.01, 30.91], [2.12, 1.27, 32.68], [-0.03, 2.52, 34.78], [-0.04, 0.04, 47.23], [2.12, 1.28, 46.37], [-0.04, 2.53, 45.67], [-0.04, 0.04, 44.71], [2.11, 1.28, 43.85], [-0.04, 2.53, 42.93], [-0.04, 0.04, 42.05], [2.11, 1.28, 41.16], [-0.04, 2.53, 40.29], [-0.03, 0.04, 39.37], [2.12, 1.28, 38.54], [-0.03, 2.52, 37.67], [-0.03, 0.04, 36.7], [2.13, 1.28, 35.94]], "largest_force_eV_per_A": 0.022}, "notes_on_the_results": {"warnings": ["Spin–orbit coupling may close or invert Bi₂Te₂Se's gap, so its edges may be out by a few tenths of an eV.", "The Fermi level has reached r²SCAN's own conduction band, whose carriers hold it back, so the barriers are less sure. The edges are read just behind the relaxed atoms.", "The comparison with measurements had no search of the whole zone, and took every spin–orbit shift from r²SCAN, so it doesn't test how the edges of Bi₂Te₂Se are found here."], "why_null": "Values of electron_barrier_eV, hole_barrier_eV, interface_dipole_eV and other_endings that aren't known to be sound are left out."}, "run_times": ["structure search with the learned potential PET-MAD and D3 (29 atoms): 89 s on 16 vCPUs (AMD EPYC).", "r²SCAN+rVV10 potentials and edges of a bulk crystal in our DFT code (5 atoms): 8 s on 16 vCPUs (AMD EPYC).", "HSE06 band edges of a bulk crystal in our DFT code (5 atoms): 10 s on 16 vCPUs (AMD EPYC).", "r²SCAN+rVV10 relaxation of a slab in our DFT code, 5 runs (14 to 29 atoms): 13 to 69 s each on 16 vCPUs (AMD EPYC).", "r²SCAN+rVV10 single point of a slab in our DFT code, 5 runs (14 to 29 atoms): 16 to 129 s each on 16 vCPUs (AMD EPYC, Intel Xeon).", "HSE06 band edges of Bi₂Te₂Se, at listed points and over the zone, in our DFT code (5 atoms): 17 s on 16 vCPUs (Intel Xeon).", "HSE06 band edges of Bi₂Te₂Se over the zone, without and with spin–orbit coupling, each started from r²SCAN, in our DFT code (5 atoms): 172 s on 16 vCPUs (Intel Xeon)."]}